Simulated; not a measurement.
{"material": "R3m NiS(10-11) on R-3m YOF(0001)", "family": "metals on semiconductors and insulators", "design": {"substrate": "YOF", "film": "NiS", "fit": 1}, "method": "One abrupt interface between two stoichiometric slabs in vacuum, at 0 K, with the film strained to the substrate. Indices are on the axes of each space group's standard setting. Each crystal was relaxed beforehand in r²SCAN+rVV10 in VASP. The learned potential PET-MAD ranked its faces and endings, and with D3 chose the arrangement, and but for magnetic metals and some other magnets set the film's thinning and inner displacements and each slab's far face, which DFT holds as they are. r²SCAN+rVV10 in our DFT code (PAW, 480 eV, dipole correction) relaxed up to 6 Å on each side of the interface, and the same atoms of each slab alone, for up to three pairs of endings. The values are those of the pair with the highest work of separation less the cost of its two cuts, which is the potential's less what the bare slabs gain in DFT. That pair's bare film is then compared, by its shape, with a table, made once beforehand, of the substrates that this library's calculations relaxed for the same cut of its face. Here the most like of them lies clearly above the lowest in a cell that tiles this one, of those with no more paired anions. So the film is also started from that lowest slab, strained to fit, and relaxed and run in the same way as the search's. It ends 0.32 J/m² lower, so the work of separation, the film's bare levels and the dipole are that film's. Band edges are those of the unstrained bulk crystals in HSE06, plus any spin–orbit shift, lined up by the atoms' potentials in each slab's middle, and followed to the interface along any field there. The spin–orbit shifts of YOF are from r²SCAN in VASP.", "check_against_measurements": {"summary": "The barriers were compared with published measurements on 249 pairs, whatever face was measured and with a pair's two barriers related by its measured gap, and were 0.45 eV off for electrons and 0.53 for holes (root mean square), with the largest misses on wide gaps. Their differences between two substrates under one metal beat predicting none, though for electrons only narrowly without the gaps of over 5 eV, but those between two metals on one substrate didn't: they were 0.44 eV off against 0.38, though 70% of those measured at 0.2 eV or more had the right sign. The works were compared with those of 62 pairs, mostly from liquid drops on ceramics or glass and then raised by 28% (the median by which the solid metals' calculated surface energies exceed their liquids' measured surface tensions), and were 0.76 J/m² too high on average, most of all on nitrides, SiC and diamond, and their differences were worse than predicting none (1.04 against 0.54 J/m²). The dipole is unchecked. Where two metals' barriers were calculated to differ by 0.65 eV or more, the measured difference was typically a third of that, so a ranking of metals is the calculation's, and may not hold in real contacts. The 25 electron barriers that were calculated at 0.6 eV or less, with 1.5 eV or more for holes, were 0.5 eV too low on average. About a fifth of the library was added after this comparison: most of its magnets, ordered alloys and semimetals, every crystal of over 24 atoms, and those with Pr, Nd or a noble gas. Eleven electron barriers with those metals, seven of them Cr's, were then 0.77 eV off, or 0.43 without Cr on BN, which was 2.2 eV too low. Three more were stopped unfinished.", "properties": {"electron barrier": {"bar": "missed, with an error in a change of substrate of 0.63 eV, against a bar of 0.40 and 1.31 for predicting no change", "least_change_taken_as_resolved": "0.65 eV"}, "hole barrier": {"bar": "missed, with an error in a change of substrate of 0.80 eV, against a bar of 0.40 and 1.71 for predicting no change", "least_change_taken_as_resolved": "0.8 eV"}}, "failed": {"a barrier's change between two metals on one substrate": "an error of 0.44 eV, against a bar of 0.40 and 0.38 for predicting no change", "work of separation": "an error in a change of 1.04 J/m², against a bar of 0.45 and 0.54 for predicting no change"}}, "known_limit": "Against measurements of liquid metals on crystals with a gap, this method's works of separation did worse than predicting no change. They are those of ideal, clean faces, and can be many times the measured ones, above all on diamond, SiC and nitrides. Our DFT code often warns that a k-mesh, which is shifted off Γ, lacks the crystal's symmetry. For 107 bulk crystals with that warning, the HSE06 gaps were within 0.1 eV of VASP's. Its effect on the slabs is untested.", "warnings": ["Nothing tests how far the two crystals would react in time, or whether this interface could be grown. Other faces, endings or oxygen contents can give very different values."], "caution": "Some of these results are doubtful; see the notes after them.", "substrate": {"formula": "YOF", "space_group": "R-3m", "lattice_lengths_A": [3.786, 3.786, 18.832], "face": "(0001)", "cells_in_the_ending": 1, "outer_planes_before_relaxing": "F, Y at 1.0 Å, O at 1.6 Å", "on_the_relaxed_bare_face": "each element's outermost atom lies at a depth of 0.0 Å for F, 1.1 Å for Y and 1.6 Å for O", "hse06_gap_eV": 6.66, "r2scan_rvv10_gap_without_spin_orbit_coupling_eV": 5.47, "spin_orbit_coupling_included": true, "bare_ionisation_energy_eV": 7.53, "bare_electron_affinity_eV": 0.87}, "film": {"formula": "NiS", "space_group": "R3m", "lattice_lengths_A": [9.471, 9.471, 3.118], "face": "(10-11)", "cells_in_the_ending": 1, "outer_planes_before_relaxing": "S, Ni at 0.4 Å, Ni₂ at 1.1 Å, S₂ at 1.9 Å", "on_the_relaxed_bare_face": "each element's outermost atom lies at a depth of 0.0 Å for S and 1.3 Å for Ni", "note": "The lattice lengths are the unstrained crystal's, and the bare levels the strained film's.", "bare_work_function_eV": 5.43}, "fit": "4 cells of NiS(10-11) on 9 of YOF(0001), with [1-10-1] along [1-210], in 111.7 Å² and 258 atoms; the film is strained by +3.9% and −2.9% in the plane and −0.2% along its normal", "values": {"electron_barrier_eV": null, "hole_barrier_eV": null, "work_of_separation_J_per_m2": null, "shortest_distance_across_A": 2.02, "interface_dipole_eV": null}, "standard_errors": {}, "definitions": {"electron_barrier_eV": "The substrate's conduction edge less the Fermi level.", "hole_barrier_eV": "The Fermi level less the substrate's valence edge.", "work_of_separation_J_per_m2": "The energy to part the interface into two relaxed slabs, with the film still strained.", "shortest_distance_across_A": "The shortest distance between an atom of the substrate and one of the film.", "interface_dipole_eV": "How far joining raises the film's levels against the substrate's, from where a common vacuum level puts them."}, "search": ["YOF ends, before relaxing and in one cell of its face, in F, Y at 1.0 Å, O at 1.6 Å", "NiS ends, before relaxing and in one cell of its face, in S, Ni at 0.4 Å, Ni₂ at 1.1 Å, S₂ at 1.9 Å"], "other_endings": [], "bonding": "shortest distance across 2.02 Å (Ni–F, the film's atom first); contacts within 1.17 times their covalent radii and 0.7 Å of both atoms' shortest: Ni–F 0.9 per nm² at 2.02 Å, S–Y 3.6 per nm² at 3.05–3.36 Å", "structure": {"cell_A": [[11.358, 0.0, 0.0], [-5.679, 9.836, 0.0], [0.0, 0.0, 43.2]], "symbols": "F Y O O Y F F Y O O Y F F Y O O Y F F Y O O Y F F Y O O Y F F Y O O Y F F Y O O Y F F Y O O Y F F Y O O Y F F Y O O Y F F Y O O Y F F Y O O Y F F Y O O Y F F Y O O Y F F Y O O Y F F Y O O Y F F Y O O Y F F Y O O Y F F Y O O Y F F Y O O Y F F Y O O Y F F Y O O Y F F Y O O Y F F Y O O Y F F Y O O Y F F Y O O Y F F Y O O Y F S S Ni Ni Ni S S S Ni Ni Ni S S S Ni Ni Ni S S S Ni Ni Ni S S S Ni Ni Ni S S S Ni Ni Ni S S S Ni Ni Ni S S S Ni Ni Ni S S S Ni Ni Ni S S S Ni Ni Ni S S S Ni Ni Ni S S S Ni Ni Ni S S S Ni Ni Ni S S S Ni Ni Ni S S S Ni Ni Ni S S S Ni Ni Ni S", "substrate_atoms": 162, "positions_from_the_learned_potential_A": [[1.9, 1.1, 6.6], [0.0, 2.19, 7.66], [0.0, 0.0, 8.23], [0.0, 2.19, 9.92], [9.46, 3.28, 10.48], [1.89, 1.09, 11.54], [1.89, 3.28, 12.89], [1.89, 1.09, 13.94], [0.0, 2.19, 14.5], [1.89, 1.09, 16.21], [0.0, 2.19, 16.77], [0.0, 0.0, 17.82], [0.01, 2.2, 19.23], [-1.86, 3.28, 20.25], [1.88, 1.06, 20.85], [1.96, 3.19, 22.59], [1.78, 1.04, 23.13], [-0.06, 2.21, 24.16], [0.0, 4.38, 6.6], [-1.89, 5.46, 7.66], [-1.89, 3.28, 8.23], [-1.89, 5.47, 9.92], [7.57, 6.56, 10.48], [0.0, 4.37, 11.54], [-0.0, 6.56, 12.89], [0.0, 4.37, 13.94], [-1.89, 5.46, 14.5], [-0.0, 4.37, 16.21], [-1.89, 5.46, 16.77], [-1.89, 3.28, 17.82], [-1.85, 5.49, 19.23], [-3.79, 6.59, 20.23], [0.05, 4.39, 20.88], [-0.02, 6.61, 22.59], [0.02, 4.37, 23.12], [-2.0, 5.39, 24.08], [-1.89, 7.65, 6.6], [-3.79, 8.74, 7.66], [-3.78, 6.56, 8.23], [-3.79, 8.74, 9.92], [11.36, 0.0, 10.48], [-1.89, 7.65, 11.54], [-1.89, 9.84, 12.89], [-1.89, 7.65, 13.94], [-3.79, 8.74, 14.5], [-1.89, 7.65, 16.21], [-3.79, 8.74, 16.77], [-3.79, 6.56, 17.82], [-3.78, 8.74, 19.21], [5.66, 9.82, 20.25], [-1.89, 7.69, 20.87], [3.77, 0.04, 22.69], [-1.93, 7.62, 23.11], [-3.88, 8.63, 24.32], [5.68, 1.1, 6.6], [3.79, 2.19, 7.66], [3.79, 0.0, 8.23], [3.79, 2.19, 9.92], [1.89, 3.28, 10.48], [5.68, 1.09, 11.54], [5.68, 3.28, 12.89], [5.68, 1.09, 13.94], [3.79, 2.19, 14.5], [5.68, 1.09, 16.21], [3.79, 2.19, 16.77], [3.79, 0.0, 17.82], [3.77, 2.17, 19.22], [1.9, 3.26, 20.27], [5.66, 1.05, 20.8], [5.66, 3.25, 22.34], [5.72, 1.14, 23.06], [4.48, 2.7, 24.55], [3.79, 4.38, 6.6], [1.89, 5.46, 7.66], [1.89, 3.28, 8.23], [1.89, 5.47, 9.92], [-0.0, 6.56, 10.48], [3.79, 4.37, 11.54], [3.79, 6.56, 12.89], [3.79, 4.37, 13.94], [1.89, 5.46, 14.5], [3.79, 4.37, 16.21], [1.89, 5.46, 16.77], [1.89, 3.28, 17.82], [1.87, 5.47, 19.2], [0.01, 6.57, 20.27], [3.75, 4.38, 20.76], [3.79, 6.57, 22.47], [3.82, 4.39, 23.0], [1.99, 5.44, 24.07], [1.9, 7.65, 6.6], [0.0, 8.74, 7.66], [0.0, 6.56, 8.23], [0.0, 8.74, 9.92], [3.79, 0.0, 10.48], [1.89, 7.65, 11.54], [1.89, 9.84, 12.89], [1.89, 7.65, 13.94], [0.0, 8.74, 14.5], [1.89, 7.65, 16.21], [0.0, 8.74, 16.77], [0.0, 6.56, 17.82], [-0.01, 8.72, 19.21], [3.78, 0.0, 20.27], [1.89, 7.65, 20.83], [1.88, 9.84, 22.51], [1.93, 7.65, 23.08], [0.21, 8.92, 24.45], [9.47, 1.1, 6.6], [7.57, 2.19, 7.66], [7.57, 0.0, 8.23], [7.57, 2.19, 9.92], [5.68, 3.28, 10.48], [9.47, 1.09, 11.54], [9.47, 3.28, 12.89], [9.47, 1.09, 13.94], [7.57, 2.19, 14.5], [9.47, 1.09, 16.21], [7.57, 2.19, 16.77], [7.57, 0.0, 17.82], [7.57, 2.18, 19.22], [5.67, 3.27, 20.18], [9.46, 1.08, 20.82], [-1.86, 3.27, 22.47], [9.44, 1.1, 23.09], [7.49, 2.31, 23.92], [7.57, 4.38, 6.6], [5.68, 5.46, 7.66], [5.68, 3.28, 8.23], [5.68, 5.47, 9.92], [3.79, 6.56, 10.48], [7.57, 4.37, 11.54], [7.57, 6.56, 12.89], [7.57, 4.37, 13.94], [5.68, 5.46, 14.5], [7.57, 4.37, 16.21], [5.68, 5.46, 16.77], [5.68, 3.28, 17.82], [5.68, 5.47, 19.2], [3.78, 6.56, 20.21], [7.59, 4.39, 20.75], [-3.78, 6.61, 22.48], [7.57, 4.37, 22.95], [5.72, 5.34, 23.88], [5.68, 7.65, 6.6], [3.79, 8.74, 7.66], [3.79, 6.56, 8.23], [3.79, 8.74, 9.92], [7.57, 0.0, 10.48], [5.68, 7.65, 11.54], [5.68, 9.84, 12.89], [5.68, 7.65, 13.94], [3.79, 8.74, 14.5], [5.68, 7.65, 16.21], [3.79, 8.74, 16.77], [3.79, 6.56, 17.82], [3.77, 8.74, 19.2], [1.88, 9.83, 20.24], [5.67, 7.65, 20.8], [5.65, 9.81, 22.54], [5.64, 7.62, 23.08], [3.76, 8.71, 24.14], [6.75, 2.19, 36.6], [9.83, 0.41, 36.6], [-0.86, 2.17, 35.61], [7.95, 3.64, 35.61], [8.22, 1.17, 35.2], [-1.39, 4.19, 34.86], [7.27, 2.7, 33.7], [10.02, 1.11, 33.69], [-0.57, 3.07, 33.0], [8.57, 4.34, 33.0], [8.71, 2.01, 32.13], [7.62, 0.14, 31.83], [7.77, 3.76, 30.84], [-0.69, 2.08, 30.88], [5.64, 4.01, 30.03], [0.59, 0.36, 30.06], [9.21, 2.87, 29.37], [8.11, 1.03, 29.05], [8.15, 4.52, 27.72], [-0.28, 2.8, 27.91], [6.03, 4.87, 27.26], [0.98, 1.08, 27.47], [-1.89, 3.27, 26.64], [8.59, 1.41, 26.13], [1.08, 2.19, 36.6], [4.16, 0.41, 36.6], [4.82, 2.17, 35.61], [2.27, 3.64, 35.61], [2.55, 1.17, 35.2], [4.28, 4.19, 34.86], [1.59, 2.7, 33.7], [4.34, 1.11, 33.69], [5.11, 3.07, 33.0], [2.89, 4.34, 33.0], [3.03, 2.01, 32.13], [1.94, 0.14, 31.83], [2.1, 3.74, 30.82], [4.97, 2.08, 30.83], [-0.02, 3.99, 30.04], [6.25, 0.36, 30.05], [3.53, 2.91, 29.27], [2.46, 1.03, 29.05], [2.56, 4.33, 27.67], [5.42, 2.85, 27.76], [0.4, 4.75, 27.32], [6.77, 1.13, 27.32], [3.75, 3.2, 26.33], [2.51, 1.42, 26.0], [3.91, 7.1, 36.6], [7.0, 5.33, 36.6], [-3.7, 7.09, 35.61], [5.11, 8.56, 35.61], [5.38, 6.09, 35.2], [-4.23, 9.11, 34.86], [4.43, 7.61, 33.7], [7.18, 6.03, 33.69], [-3.41, 7.99, 33.0], [5.73, 9.26, 33.0], [5.87, 6.93, 32.13], [4.78, 5.05, 31.83], [4.93, 8.66, 30.89], [-3.53, 6.98, 30.86], [2.81, 8.95, 30.08], [-2.24, 5.29, 30.04], [6.36, 7.79, 29.36], [5.26, 5.94, 29.0], [5.33, 9.31, 27.93], [-3.1, 7.73, 27.86], [3.21, 9.6, 27.48], [-1.78, 6.07, 27.35], [-4.67, 8.44, 26.55], [5.52, 6.7, 26.14], [-1.76, 7.1, 36.6], [1.32, 5.33, 36.6], [1.98, 7.09, 35.61], [-0.57, 8.56, 35.61], [-0.29, 6.09, 35.2], [1.45, 9.11, 34.86], [-1.25, 7.61, 33.7], [1.5, 6.03, 33.69], [2.27, 7.99, 33.0], [0.05, 9.26, 33.0], [0.19, 6.93, 32.13], [-0.9, 5.05, 31.83], [-0.74, 8.64, 30.85], [2.15, 7.0, 30.84], [-2.87, 8.91, 30.05], [3.44, 5.31, 30.07], [0.69, 7.81, 29.31], [-0.38, 5.93, 29.0], [-0.32, 9.43, 27.84], [2.38, 7.65, 27.72], [-2.44, 9.7, 27.38], [3.83, 6.04, 27.35], [0.9, 8.33, 26.36], [-0.08, 6.43, 26.02]], "relaxed_positions_A": [[1.9, 1.1, 6.6], [0.0, 2.19, 7.66], [0.0, 0.0, 8.23], [0.0, 2.19, 9.92], [9.46, 3.28, 10.48], [1.89, 1.09, 11.54], [1.89, 3.28, 12.89], [1.89, 1.09, 13.94], [0.0, 2.19, 14.5], [1.89, 1.09, 16.21], [0.0, 2.19, 16.77], [0.0, 0.0, 17.82], [0.0, 2.19, 19.19], [-1.87, 3.28, 20.24], [1.88, 1.06, 20.81], [1.97, 3.19, 22.55], [1.79, 1.04, 23.1], [-0.05, 2.19, 24.1], [0.0, 4.38, 6.6], [-1.89, 5.46, 7.66], [-1.89, 3.28, 8.23], [-1.89, 5.47, 9.92], [7.57, 6.56, 10.48], [0.0, 4.37, 11.54], [0.0, 6.56, 12.89], [0.0, 4.37, 13.94], [-1.89, 5.46, 14.5], [0.0, 4.37, 16.21], [-1.89, 5.46, 16.77], [-1.89, 3.28, 17.82], [-1.86, 5.48, 19.2], [-3.78, 6.58, 20.23], [0.05, 4.38, 20.84], [0.02, 6.62, 22.51], [0.03, 4.37, 23.08], [-1.9, 5.45, 23.85], [-1.89, 7.65, 6.6], [-3.79, 8.74, 7.66], [-3.78, 6.56, 8.23], [-3.79, 8.74, 9.92], [11.36, 0.0, 10.48], [-1.89, 7.65, 11.54], [-1.89, 9.84, 12.89], [-1.89, 7.65, 13.94], [-3.79, 8.74, 14.5], [-1.89, 7.65, 16.21], [-3.79, 8.74, 16.77], [-3.79, 6.56, 17.82], [-3.77, 8.74, 19.18], [5.67, 9.82, 20.23], [-1.88, 7.69, 20.83], [3.76, 0.05, 22.64], [-1.9, 7.63, 23.07], [-3.89, 8.64, 24.31], [5.68, 1.1, 6.6], [3.79, 2.19, 7.66], [3.79, 0.0, 8.23], [3.79, 2.19, 9.92], [1.89, 3.28, 10.48], [5.68, 1.09, 11.54], [5.68, 3.28, 12.89], [5.68, 1.09, 13.94], [3.79, 2.19, 14.5], [5.68, 1.09, 16.21], [3.79, 2.19, 16.77], [3.79, 0.0, 17.82], [3.77, 2.17, 19.18], [1.9, 3.25, 20.25], [5.66, 1.06, 20.78], [5.66, 3.25, 22.34], [5.71, 1.14, 23.04], [4.44, 2.68, 24.55], [3.79, 4.38, 6.6], [1.89, 5.46, 7.66], [1.89, 3.28, 8.23], [1.89, 5.47, 9.92], [-0.0, 6.56, 10.48], [3.79, 4.37, 11.54], [3.79, 6.56, 12.89], [3.79, 4.37, 13.94], [1.89, 5.46, 14.5], [3.79, 4.37, 16.21], [1.89, 5.46, 16.77], [1.89, 3.28, 17.82], [1.88, 5.47, 19.17], [0.02, 6.57, 20.25], [3.77, 4.38, 20.75], [3.79, 6.57, 22.44], [3.83, 4.39, 22.99], [1.98, 5.44, 24.02], [1.9, 7.65, 6.6], [0.0, 8.74, 7.66], [0.0, 6.56, 8.23], [0.0, 8.74, 9.92], [3.79, 0.0, 10.48], [1.89, 7.65, 11.54], [1.89, 9.84, 12.89], [1.89, 7.65, 13.94], [0.0, 8.74, 14.5], [1.89, 7.65, 16.21], [0.0, 8.74, 16.77], [0.0, 6.56, 17.82], [-0.01, 8.73, 19.18], [3.77, 0.01, 20.26], [1.91, 7.65, 20.78], [1.86, 9.83, 22.48], [1.94, 7.64, 23.04], [0.1, 8.79, 24.34], [9.47, 1.1, 6.6], [7.57, 2.19, 7.66], [7.57, 0.0, 8.23], [7.57, 2.19, 9.92], [5.68, 3.28, 10.48], [9.47, 1.09, 11.54], [9.47, 3.28, 12.89], [9.47, 1.09, 13.94], [7.57, 2.19, 14.5], [9.47, 1.09, 16.21], [7.57, 2.19, 16.77], [7.57, 0.0, 17.82], [7.58, 2.18, 19.19], [5.68, 3.27, 20.18], [9.46, 1.07, 20.8], [-1.85, 3.25, 22.45], [9.44, 1.09, 23.06], [7.51, 2.26, 23.91], [7.57, 4.38, 6.6], [5.68, 5.46, 7.66], [5.68, 3.28, 8.23], [5.68, 5.47, 9.92], [3.79, 6.56, 10.48], [7.57, 4.37, 11.54], [7.57, 6.56, 12.89], [7.57, 4.37, 13.94], [5.68, 5.46, 14.5], [7.57, 4.37, 16.21], [5.68, 5.46, 16.77], [5.68, 3.28, 17.82], [5.69, 5.46, 19.17], [3.79, 6.56, 20.19], [7.6, 4.39, 20.76], [-3.78, 6.63, 22.46], [7.59, 4.37, 22.99], [5.72, 5.35, 23.84], [5.68, 7.65, 6.6], [3.79, 8.74, 7.66], [3.79, 6.56, 8.23], [3.79, 8.74, 9.92], [7.57, 0.0, 10.48], [5.68, 7.65, 11.54], [5.68, 9.84, 12.89], [5.68, 7.65, 13.94], [3.79, 8.74, 14.5], [5.68, 7.65, 16.21], [3.79, 8.74, 16.77], [3.79, 6.56, 17.82], [3.78, 8.75, 19.16], [1.88, 9.83, 20.22], [5.67, 7.65, 20.76], [5.66, 9.81, 22.5], [5.65, 7.62, 23.05], [3.74, 8.76, 24.08], [6.84, 2.22, 36.66], [9.92, 0.45, 36.66], [-0.78, 2.2, 35.67], [8.03, 3.68, 35.67], [8.31, 1.21, 35.26], [-1.31, 4.23, 34.92], [7.36, 2.73, 33.76], [10.1, 1.15, 33.75], [-0.48, 3.1, 33.06], [8.66, 4.38, 33.06], [8.79, 2.05, 32.19], [7.7, 0.17, 31.89], [7.81, 3.76, 30.75], [-0.57, 2.12, 30.99], [5.68, 4.02, 30.02], [0.69, 0.4, 30.17], [9.33, 2.81, 29.48], [8.14, 1.04, 29.12], [7.88, 4.78, 26.27], [-0.36, 2.7, 27.96], [5.85, 4.92, 26.95], [0.94, 1.0, 27.54], [-2.05, 3.38, 26.92], [8.53, 1.52, 26.27], [1.16, 2.22, 36.66], [4.24, 0.45, 36.66], [4.9, 2.2, 35.67], [2.35, 3.68, 35.67], [2.63, 1.21, 35.26], [4.37, 4.23, 34.92], [1.68, 2.73, 33.76], [4.42, 1.15, 33.75], [5.19, 3.1, 33.06], [2.98, 4.38, 33.06], [3.11, 2.05, 32.19], [2.02, 0.17, 31.89], [2.16, 3.76, 30.84], [4.99, 2.09, 30.84], [0.01, 4.05, 30.07], [6.31, 0.4, 30.16], [3.55, 2.95, 29.27], [2.5, 1.03, 29.07], [2.5, 4.31, 27.65], [5.46, 2.93, 27.78], [0.29, 4.67, 27.44], [6.73, 1.14, 27.43], [3.71, 3.17, 26.37], [2.47, 1.41, 26.06], [4.0, 7.14, 36.66], [7.08, 5.36, 36.66], [-3.62, 7.12, 35.67], [5.19, 8.59, 35.67], [5.47, 6.13, 35.26], [-4.15, 9.15, 34.92], [4.52, 7.65, 33.76], [7.26, 6.07, 33.75], [-3.32, 8.02, 33.06], [5.82, 9.3, 33.06], [5.95, 6.96, 32.19], [4.86, 5.09, 31.89], [4.99, 8.66, 30.86], [-3.52, 7.0, 30.86], [2.83, 8.97, 30.15], [-2.18, 5.32, 30.18], [6.37, 7.81, 29.32], [5.29, 5.9, 28.94], [5.24, 9.25, 27.8], [-3.19, 7.64, 27.83], [3.12, 9.6, 27.5], [-1.96, 5.88, 27.42], [-4.73, 8.42, 26.49], [5.29, 6.81, 26.04], [-1.68, 7.14, 36.66], [1.4, 5.36, 36.66], [2.06, 7.12, 35.67], [-0.49, 8.59, 35.67], [-0.21, 6.13, 35.26], [1.53, 9.15, 34.92], [-1.16, 7.65, 33.76], [1.58, 6.07, 33.75], [2.35, 8.02, 33.06], [0.14, 9.3, 33.06], [0.27, 6.96, 32.19], [-0.82, 5.09, 31.89], [-0.69, 8.63, 30.83], [2.14, 7.0, 30.79], [-2.83, 8.94, 30.1], [3.52, 5.33, 30.13], [0.7, 7.86, 29.23], [-0.49, 5.99, 29.0], [-0.37, 9.38, 27.69], [2.28, 7.63, 27.58], [-2.53, 9.64, 27.39], [3.73, 6.03, 27.33], [0.71, 8.14, 26.28], [-0.18, 6.2, 26.02]], "largest_force_eV_per_A": 0.042}, "notes_on_the_results": {"warnings": ["The joined cell has rearranged, moving an atom of S in NiS by 1.8 Å, and another search could end elsewhere.", "Alone, the slab of NiS has rearranged, moving an atom of S by 2.0 Å. Its bare levels are that slab's, and the work is measured against it.", "The joined cell is the search's own, and wasn't started again from the lower bare film, so it may not be the lowest. A lower one would have a higher work, and could have another line-up and dipole.", "The comparison with measurements had each search's own bare slabs and joined cell, so it doesn't test a work that is found this way."], "why_null": "Values of electron_barrier_eV, hole_barrier_eV, work_of_separation_J_per_m2 and interface_dipole_eV that aren't known to be sound are left out."}, "run_times": ["structure search with the learned potential PET-MAD and D3 (258 atoms): 717 s on 16 vCPUs (AMD EPYC).", "r²SCAN+rVV10 potentials and edges of a bulk crystal in our DFT code (6 atoms): 11 s on 16 vCPUs (AMD EPYC).", "HSE06 band edges of a bulk crystal in our DFT code (6 atoms): 9 s on 16 vCPUs (AMD EPYC).", "r²SCAN+rVV10 relaxation of a slab in our DFT code, 3 runs (96 to 258 atoms): 155 to 1,074 s each on 16 vCPUs (Intel Xeon).", "r²SCAN+rVV10 single point of a slab in our DFT code (258 atoms): 468 s on 60 vCPUs (Intel Xeon).", "r²SCAN+rVV10 single point of a slab in our DFT code, 2 runs (96 to 162 atoms): 291 to 340 s each on 16 vCPUs (Intel Xeon).", "r²SCAN+rVV10 relaxation of the film that starts from the table's slab in our DFT code (96 atoms): 203 s on 16 vCPUs (Intel Xeon).", "r²SCAN+rVV10 single point of the film that starts from the table's slab in our DFT code (96 atoms): 95 s on 16 vCPUs (Intel Xeon).", "HSE06 band edges of YOF, at listed points and over the zone, in our DFT code (6 atoms): 13 s on 16 vCPUs (AMD EPYC)."]}